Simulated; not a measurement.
{"formula": "Rb4PoO", "space_group": "Cmcm", "property": "Bader charges", "method": {"name": "r²SCAN+rVV10, with Bader's analysis of the density", "program": "our DFT code", "known_error": "In our tests on over 100 crystals, our DFT code's and VASP's mean charges of an element differed by 0.01 e in the median, and by about 0.3 e at most, in perchlorates, where our DFT code's match a calculation with all the electrons."}, "notes": ["Sites are numbered by element in the order of the structure's list, and are given only where an element's atoms differ by 0.05 e or more.", "A Bader charge is not an oxidation state: in a salt it's usually smaller, and in an alloy it also counts how the atoms share the space.", "Our own script averages the atoms' charges, and gives any maximum of the density on a bond between two like atoms of a non-metal or metalloid to those atoms.", "The values leave out spin–orbit coupling.", "The remaining notes are on the crystal's structure and ground state.", "Nearly all the compounds of Po from which the hull is built are copies of like elements' compounds, so a missing competing phase is likelier than usual."], "caution": "The crystal's structure or ground state is in some doubt; see the notes after the results.", "values": {"mean_charges_e": {"Rb": 0.74, "Po": -1.46, "O": -1.49}, "charges_of_unlike_sites_e": {"Rb1": 0.77, "Rb2": 0.76, "Rb3": 0.71}, "mean_basin_volumes_Å3": {"Rb": 31.0, "Po": 70.7, "O": 21.6}}, "structure": {"cell": {"a": 5.75, "b": 19.111, "c": 7.939}, "sites": [["Rb", "4a", 0, 0, 0], ["Rb", "4c", 0, 0.4203, 0.25], ["Rb", "8f", 0, 0.1899, 0.5074], ["Po", "4c", 0, 0.6229, 0.25], ["O", "4c", 0, 0.8975, 0.25]], "relaxed_in": "r²SCAN+rVV10", "starting_structure": "a guess, made by putting other elements into another crystal's structure, with its cell estimated from like compounds, by learned potentials and a fit to DFT's volumes"}, "ground_state": {"method": "r²SCAN+rVV10", "program": "our DFT code", "energy_above_hull_meV_per_atom": 16, "magnetic_order": "none"}, "notes_on_the_results": {"notes": ["The remaining notes are on the crystal's structure and ground state.", "Spin–orbit coupling narrows the gap in r²SCAN+rVV10 little, if at all. In our tests on such compounds of Pb, Bi or Po, that gap was typically 20 to 30% narrower than HSE06's, which may itself be too wide."]}, "run_times": {"this_property": ["Our DFT code, r²SCAN+rVV10 single point with Bader charges (12 atoms, 120 k-points): 29 s on 4 vCPUs (AMD EPYC)."]}}